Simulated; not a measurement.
{"formula": "Ca4Ru2O9", "space_group": "P2_1/c", "property": "orbital make-up of the electronic states", "method": {"name": "r²SCAN, with Löwdin's projections of the states", "program": "our DFT code", "known_error": "In our tests on 61 crystals, our DFT code and VASP agreed within 0.05 eV on a centre and 1 point on a share nine times in ten, but another choice of orbitals often changes a share by 10 to 60% of itself, and typically moves a centre by 0.1 eV, or by 0.3 for an early metal's d and 0.7 for a metal's p."}, "notes": ["Our DFT code projects the states on free atoms' orbitals, made orthogonal by Löwdin's method, and our own script averages over energy, so counts and shares are approximate.", "A shell's centre is the mean energy of the middle 80% of its filled states, over all its element's atoms, and its marks are the means around their 10% and 90% points. Its count includes its share of the bonds, so a formally empty shell has one too.", "What a shell has below the lowest energy that is counted, as in the 2s bands of N, O and F, is left out, so its count can be short.", "Energies are from the valence-band top, and states are counted down to −12 eV. A shell may have gaps between its marks, so its centre is a mean and needn't be a level. Weight in a distant band can pull a mark far out, and the centre too.", "The shares of the highest filled and the lowest empty state are means over any states that are degenerate with them. Those within 0.3 eV can differ, since a flatter band nearby can outweigh that state.", "The rest of the states lies in shells that aren't named, such as most elements' outer s, or in no orbital, as between the atoms. Most metals' empty p shells aren't projected on, so their neighbours' counts and shares take in part of that weight.", "The empty d shell of Ca is projected on for the shares, and not for the counts.", "The d shell of Ca is wide enough to take in part of the neighbours' states, so its weight in the filled states can be too high.", "The remaining notes are on the crystal's structure and ground state.", "r²SCAN can choose the wrong magnetic order, or give one to a crystal that really has none."], "caution": "The crystal's structure or ground state is in some doubt; see the notes after the results.", "structure": {"cell": {"a": 13.525, "b": 5.683, "c": 9.541, "beta": 90.92}, "sites": [["Ca", "2a", 0, 0, 0], ["Ca", "2b", 0.5, 0, 0], ["Ca", "4e", 0.0799, 0.0596, 0.332], ["Ca", "4e", 0.2553, 0.5631, 0.512], ["Ca", "4e", 0.4085, 0.059, 0.6641], ["Ru", "4e", 0.1689, 0.5033, 0.1734], ["Ru", "4e", 0.3299, 0.0064, 0.3395], ["O", "4e", 0.0588, 0.1767, 0.6091], ["O", "4e", 0.0938, 0.717, 0.6499], ["O", "4e", 0.1291, 0.0395, 0.8594], ["O", "4e", 0.2151, 0.535, 0.9709], ["O", "4e", 0.2503, 0.2043, 0.2009], ["O", "4e", 0.2847, 0.7062, 0.2363], ["O", "4e", 0.3679, 0.2175, 0.9349], ["O", "4e", 0.4049, 0.6815, 0.966], ["O", "4e", 0.4403, 0.0367, 0.2191]], "relaxed_in": "r²SCAN", "starting_structure": "a guess, made by putting other elements into another crystal's structure, and relaxing or resizing it with learned potentials"}, "values": {"filled_shells": {"Ru 4d": {"electrons_per_atom": 5.6, "centre_eV": -4.25, "lower_mark_eV": -6.1, "upper_mark_eV": -0.4}, "O 2p": {"electrons_per_atom": 5.1, "centre_eV": -2.75, "lower_mark_eV": -5.4, "upper_mark_eV": -0.9}}, "shares_within_0.3_eV_of_the_valence_band_top_percent": {"O 2p": 58, "Ru 4d": 36, "Ca 3d": 3, "the rest": 3}, "shares_within_0.3_eV_of_the_conduction_band_bottom_percent": {"Ru 4d": 63, "O 2p": 30, "Ca 3d": 4, "the rest": 3}, "shares_of_the_highest_filled_state_percent": {"O 2p": 60, "Ru 4d": 35, "Ca 3d": 2, "the rest": 2}, "shares_of_the_lowest_empty_state_percent": {"Ru 4d": 64, "O 2p": 28, "Ca 3d": 5, "the rest": 3}}, "ground_state": {"method": "r²SCAN", "program": "our DFT code", "energy_above_hull_meV_per_atom": 0, "magnetic_order": "antiferromagnetic"}, "notes_on_the_results": {"notes": ["The remaining notes are on the crystal's structure and ground state.", "Without a U, the gap in r²SCAN of a compound with moments on an open d shell can be several times too narrow.", "The ground state leaves out spin–orbit coupling, which is strong on Ru, and can change or remove the moments, and with them the order and any gap."]}, "run_times": {"this_property": ["Our DFT code, r²SCAN single point with density of states, 2 runs (60 atoms, 45 k-points, 240-point k-mesh for the density of states, spin-polarised): 16 to 19 min each on 16 vCPUs (AMD EPYC).", "Of these, the runs added for the analysis of the shells (methods run: r²SCAN) used 4.4 vCPU-hours.", "Of these, the runs added for the analysis of the band edges (methods run: r²SCAN) used 5.0 vCPU-hours.", "A calculation may also rest on runs that weren't added for it."]}}